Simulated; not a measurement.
{"formula": "Ac3InGa5O14", "space_group": "P321", "property": "plasma frequency and Fermi velocity", "method": {"name": "r²SCAN", "program": "The DFT code and BoltzTraP2 26.3.1", "known_error": "In our tests on 28 metals, its plasma frequencies missed the measured ones by 13% in the median and were mostly too high, most of all in the magnets Fe and FeSn, at 1.7 and 2.6 times the measured."}, "notes": ["BoltzTraP2 interpolated the bands from 202 irreducible k-points. The sums over the Fermi surface are at 300 K, without spin–orbit coupling. The plasma frequency is Drude's, unscreened. All electrons are taken to have one mean free path λ, which isn't calculated. Correlations that make electrons heavier are left out.", "These are the figures of the magnetic order that is given, and can change much with that order.", "The remaining notes are on the crystal's structure and ground state.", "Without a U, r²SCAN can turn an insulating oxide or halide with moments into a metal.", "r²SCAN can give a metal moments that are too large, or that the real one lacks, and can choose the wrong order."], "caution": "The crystal's structure or ground state is in some doubt; see the notes after the results.", "values": {"plasma_frequency_eV": 0.58, "rms_fermi_velocity_1e5_m_per_s": 0.61, "resistivity_times_mean_free_path_1e-16_ohm_m2": 95.0, "lowest_plasma_frequency_eV": 0.49, "highest_plasma_frequency_eV": 0.74, "resistivity_times_mean_free_path_along_best_axis_1e-16_ohm_m2": 61.2, "resistivity_times_mean_free_path_along_worst_axis_1e-16_ohm_m2": 131, "spin_polarisation_of_current_percent": -100}, "structure": {"cell": {"a": 8.434, "c": 5.259}, "sites": [["In", "1a", 0, 0, 0], ["Ga", "2d", "1/3", "2/3", 0.4727], ["Ga", "3f", 0.755, 0, 0.5], ["Ac", "3e", 0.4274, 0, 0], ["O", "2d", "1/3", "2/3", 0.8168], ["O", "6g", 0.0863, 0.2297, 0.7499], ["O", "6g", 0.1522, 0.694, 0.3137]], "relaxed_in": "r²SCAN", "starting_structure": "a guess, made by putting other elements into another crystal's structure, and relaxing or resizing it with learned potentials"}, "ground_state": {"method": "r²SCAN", "program": "dft", "energy_above_hull_meV_per_atom": 44, "magnetic_order": "ferromagnetic"}, "notes_on_the_results": {"notes": ["The plasma frequency is 0.49 eV in the ab plane and 0.74 along c, with a root mean square of 0.58.", "The resistivity times λ is 131 × 10⁻¹⁶ Ω m² in the ab plane and 61.2 along c, with a harmonic mean of 95.0.", "The mean plasma frequency is 0.02 eV for the majority spin and 0.58 eV for the minority spin, which add in squares. In these sums the two spins have 0.00 and 0.49 states per eV and atom. With one relaxation time, the current's spin polarisation is 100%, in favour of the minority spin.", "The remaining notes are on the crystal's structure and ground state.", "The ground state's Fermi level lies less than 0.1 eV below a gap of about 3.7 eV, with 1 hole between them for every 23 atoms. A functional without exact exchange, or a high symmetry, can spread out a carrier that the real crystal traps."]}, "run_times": {"this_property": ["r²SCAN single point with band energies, 5 runs (23 atoms, 288 k-points, spin-polarised): from 2.4 min (bands at 31 k-points) to 8.8 min (bands at 320 k-points) on 16 vCPUs (Intel Xeon), summing to 28 min.", "BoltzTraP2, band interpolation and Boltzmann transport, 3 runs (23 atoms, 15 bands): from 5 s (31 irreducible k-points) to 5 s (202 irreducible k-points) on 4 vCPUs (AMD EPYC), summing to 15 s.", "Together these used 7.6 vCPU-hours."]}}